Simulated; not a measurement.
{"property": "local vibrational modes of a defect", "host": "diamond", "formula": "C", "defect": "a vacancy of C paired with an interstitial H", "symbol": "v_C–H_i", "charge": "-1", "space_group_of_the_host": "Fd-3m", "series": ["Local modes of an interstitial H paired with another defect, in diamond", "Local modes of v_C–H_i in diamond, by charge", "Local modes of v_C–H_i(-1) across hosts"], "method": "Every value is calculated by DFT, and not measured, in the plane-wave PAW program VASP 6.6.1, and is in the meta-GGA r²SCAN unless it's under another method's name. The cell has 96 sites, on the lattice of r²SCAN in our DFT code, with one mean-value k-point, a cutoff of 500 eV and the PAW files C_GW_new and H_GW. Its charge has a uniform background, and its forces no correction for that. Each run began with a rough one in PBEsol, from neutral atoms, whose mismatch in charge can set off a BRMIX warning there. The form and spin that it starts from were the lowest at this charge in HSE06, in a search of many sites, shapes and spins in our DFT code, on an earlier build, in which this charge is stable for some Fermi levels. That leaves out states whose carrier spreads into the host's bands. Such a search misses a lower form in about 4% of cases. r²SCAN relaxed that start, and moved the light atom (H#1) by ±0.02 Å along three axes. The other force constants began as the perfect supercell's in r²SCAN, with guessed springs for new bonds. Those that a local mode needs were then calculated, by further moves along it, until at least 95% of it lay along calculated moves. That analysis is by our own code. To compare methods, the screened hybrid HSE06 and the GGAs PBEsol and RPBE were each set to relax the defect in that cell, and to move it there along the highest of those modes, up to three (only the highest of a degenerate set), allowing for a small change in their shape. All keep that one lattice. Each method's own would change its values. A stretch's anharmonic levels solve Schrödinger's equation on r²SCAN's curve along that mode alone. That leaves out its coupling to bends, rotation and the neighbours' own motion, which matters most for H between two atoms or in a strong hydrogen bond. There is no dispersion term, spin–orbit coupling, temperature or zero-point expansion of the lattice.", "lab_check": "For modes of H, r²SCAN passed a check against 43 measured lines, mostly stretches, in Si, Ge, III–V and II–VI compounds and oxides. Taking the anharmonic fundamental where one is given, it was 3.3% off on average and 12% at worst, and its changes between defects in one host were 15% off, with the right sign in all 61 that were over 3%. Ten of those stretches have only a harmonic value, which was 5% too high on average. With the same anharmonic shifts, HSE06 was about 4% off (mostly too high), PBEsol 6% (mostly too low) and RPBE 3%. Over both H and heavier atoms, 45 isotope shifts were 4.6% off. Most of the measured lines were read in abstracts, reviews and tables, and no mode in a gap of the host's bands was among them.", "known_error": "In 95 defects in oxides, nitrides and other crystals with wide gaps, a cell of about twice this size changed local modes by 0.5% on average and 2.6% at most, but for one that relaxed otherwise. A 2×2×2 k-mesh changed those of about 120 defects by 0.2% on average and 3% at most. Harder PAW files at 950 eV changed 115 defects' modes by 0.5% on average and 7% at most. Moving every atom changed three defects' by at most 0.2%. A mode near a band's edge can count as local in one cell and not in another, and one can be missed if it's weakly localised, above all in a gap, or if it lies mostly on a displaced neighbour. Under 1,000 cm⁻¹ HSE06's values, which come from its forces, are now and then rough. ", "definitions": "A local mode here lies outside the perfect crystal's phonon bands (over 1% above their top, or in a gap and 2.5% clear of them), and has at least 30% of its kinetic energy on the light atoms and their neighbours. The defect's other atoms may have modes of their own, which are given apart, and only where they were calculated and lie over 2% above the bands. The point group is that of the atoms within about 3 Å of the defect, to 0.05 Å. Modes that it makes degenerate are given as one, at their mean, since the cell's shape and its k-points can split them, and can lower the point group too. Wavenumbers are harmonic unless they're called anharmonic, and are for each element's commonest isotope. Whether a mode shows in infrared absorption or Raman scattering isn't calculated. A light atom's force constants and own wavenumbers are with every other atom held, along its three principal axes, and aren't lines of a spectrum. Its quartiles are those of the wavenumbers among which its kinetic energy along that axis is shared once all atoms move. Inside the host's bands these are rough, since they rest mostly on the perfect crystal's force constants, and are no sharp lines. A small v is a vacancy.", "structure_in_r²SCAN": {"shape": "One H lies between the sites, with 1 C at 1.07 Å. A 4-fold site of C is empty, 0.59 Å from the H.", "point_group": "C3v", "atoms_Å": {"H#1": "0.000 0.000 0.000", "C#2": "0.618 -0.621 0.619", "C#3": "-0.324 -1.456 1.455", "C#4": "1.454 0.321 1.458", "C#5": "-1.304 -0.604 -1.307", "C#6": "0.590 1.298 -1.298", "C#7": "-1.300 1.308 0.599"}, "largest_force_left_eV/Å": 0.004}, "electrons_in_r²SCAN": {"net_spin_μB": 2, "moments_in_the_atoms'_spheres_μB": {"C#5": 0.39, "C#6": 0.36, "C#7": 0.37}, "least_gap_within_one_spin_at_the_k_point_eV": 1.95, "energies_of_other_net_spins_above_it_unrelaxed_eV": {"0 μB, with every electron paired (opposed spins weren't tried, and may lie lower)": 0.85, "4 μB": 4.05}}, "top_of_the_host's_phonon_bands_in_r²SCAN": "1349 cm⁻¹, from the force constants of a perfect cell of 216 sites.", "local_modes": [{"r²SCAN_wavenumber_cm⁻¹": 3072, "degeneracy": 1, "lies": "128% above the host's phonon bands", "motion": "It mainly stretches C#2–H#1.", "shares_of_its_kinetic_energy": {"H#1": 0.93, "C#2": 0.07}, "moves_for_a_longest_of_1": {"H#1": "-0.58 0.57 -0.58", "C#2": "0.05 -0.05 0.05"}, "changes_of_bonds_with_those_moves": {"H#1–C#2": 1.08}, "direction_of_H#1's_move": "0° from a ⟨111⟩ direction", "isotopes_in_r²SCAN": [{"change": "D in place of H at H#1", "wavenumber_cm⁻¹": 2259, "shift_cm⁻¹": -812.5, "ratio_of_H's_to_D's": 1.36}, {"change": "¹³C in place of ¹²C at C#2", "wavenumber_cm⁻¹": 3063, "shift_cm⁻¹": -8.8}], "anharmonic_in_r²SCAN": {"fundamental_cm⁻¹": 2861, "change_from_the_harmonic_%": -6.9, "first_overtone_cm⁻¹": 5489, "fundamental_with_D_cm⁻¹": 2147, "ratio_of_H's_to_D's": 1.332, "change_in_C#2–H#1_in_Å_and_energy_in_eV": ["-0.276 2.373", "-0.138 0.423", "0.000 0.000", "0.138 0.226", "0.276 0.662", "0.415 1.087", "0.553 1.400"]}, "by_method_cm⁻¹": {"r²SCAN": 3072, "HSE06": 3110, "PBEsol": 2927, "RPBE": 3031}, "methods'_range_as_%_of_their_mean": 6.0}, {"r²SCAN_wavenumber_cm⁻¹": 1388, "degeneracy": 2, "split_in_this_cell_into_cm⁻¹": [1393, 1383], "lies": "3% above the host's phonon bands", "motion": "H#1 moves across its bond to C#2: a bend, or wag.", "shares_of_its_kinetic_energy": {"H#1": 0.62, "C#2": 0.13, "C#3": 0.06, "C#4": 0.05}, "isotopes_in_r²SCAN": [{"change": "D in place of H at H#1", "no_value": "It then mixes with other modes, or no longer counts as local."}], "by_method_cm⁻¹": {"r²SCAN": 1393, "HSE06": 1410, "PBEsol": 1332, "RPBE": 1359}, "methods'_range_as_%_of_their_mean": 5.6}], "light_atoms_in_r²SCAN": [{"atom": "H#1", "neighbours_Å": {"C#2": 1.073}, "principal_axes": [{"axis": "-0.58 0.57 -0.58", "force_constant_eV/Å²": 32.6, "own_wavenumber_cm⁻¹": 2964, "quartiles_cm⁻¹": [3070, 3070, 3070]}, {"axis": "0.20 0.79 0.59", "force_constant_eV/Å²": 6.1, "own_wavenumber_cm⁻¹": 1283, "quartiles_cm⁻¹": [1180, 1390, 1390]}, {"axis": "0.79 0.23 -0.57", "force_constant_eV/Å²": 5.98, "own_wavenumber_cm⁻¹": 1270, "quartiles_cm⁻¹": [1160, 1380, 1380]}], "harmonic_zero_point_energy_saved_by_D_meV": 98}], "bonds_by_method_Å": {"H#1–C#2": {"r²SCAN": 1.073, "HSE06": 1.074, "PBEsol": 1.093, "RPBE": 1.079}}, "host_crystal": {"primitive_cell_Å": ["0.0000 1.7799 -1.7799", "-1.7799 -1.7799 0.0000", "0.0000 1.7799 1.7799"], "supercell_matrices": {"96 sites": [[2, 4, 4], [0, 4, 1], [-2, 0, 3]]}}, "run_times": ["r²SCAN relaxation, force constants and local modes, in VASP, in the small cell (96 atoms): 2,264 s on 16 vCPUs (AMD EPYC).", "HSE06 relaxation and displacements, in VASP, in the small cell (96 atoms): 1,222 s on 32 vCPUs (AMD EPYC).", "PBEsol relaxation and displacements, in VASP, in the small cell (96 atoms): 453 s on 16 vCPUs (AMD EPYC).", "RPBE relaxation and displacements, in VASP, in the small cell (96 atoms): 313 s on 16 vCPUs (AMD EPYC).", "r²SCAN single point at another spin, in VASP, in the small cell, 2 runs (96 atoms): 147 to 176 s each on 16 vCPUs (AMD EPYC, Intel Xeon)."]}